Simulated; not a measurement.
{"formula": "Y4Ga2Si5", "space_group": "P2/m", "property": "orbital make-up of the electronic states", "method": {"name": "r²SCAN, with Löwdin's projections of the states", "program": "our DFT code", "known_error": "In our tests on 61 crystals, our DFT code and VASP agreed within 0.05 eV on a centre and 1 point on a share nine times in ten, but another choice of orbitals often changes a share by 10 to 60% of itself, and typically moves a centre by 0.1 eV, or by 0.3 for an early metal's d and 0.7 for a metal's p."}, "notes": ["Our DFT code projects the states on free atoms' orbitals, made orthogonal by Löwdin's method, and our own script averages over energy, so counts and shares are approximate.", "A shell's centre is the mean energy of the middle 80% of its filled states, over all its element's atoms, and its marks are the means around their 10% and 90% points. Its count includes its share of the bonds, so a formally empty shell has one too.", "Energies are from the Fermi level, and states are counted down to −17 eV. A shell may have gaps between its marks, so its centre is a mean and needn't be a level. Weight in a distant band can pull a mark far out, and the centre too.", "Densities of states are of both spins, and are converged to about 5%, except beside narrow peaks and in dips. Those at the Fermi level are averaged over about 0.1 eV, so beside a steep edge they take in its tail.", "The rest of the states lies in shells that aren't named, such as most elements' outer s, or in no orbital, as between the atoms. Most metals' empty p shells aren't projected on, so their neighbours' counts and shares take in part of that weight.", "The d shell of Y is wide enough to take in part of the neighbours' states, so its weight in the filled states and at the Fermi level can be too high."], "structure": {"cell": {"a": 6.756, "b": 4.184, "c": 7.842, "beta": 90.74}, "sites": [["Y", "2m", 0.2479, 0, 0.3769], ["Y", "2m", 0.2607, 0, 0.8709], ["Ga", "2n", 0.4123, 0.5, 0.6308], ["Si", "1b", 0, 0.5, 0], ["Si", "2n", 0.0567, 0.5, 0.6507], ["Si", "2n", 0.3843, 0.5, 0.1147]], "relaxed_in": "r²SCAN", "starting_structure": "a guess, made by putting other elements into a known structure and scaling its cell"}, "values": {"filled_shells": {"Y 4d": {"electrons_per_atom": 2.2, "centre_eV": -2.46, "lower_mark_eV": -7.7, "upper_mark_eV": -0.4}, "Ga 4s": {"electrons_per_atom": 1.0, "centre_eV": -7.69, "lower_mark_eV": -10.4, "upper_mark_eV": -3.8}, "Ga 4p": {"electrons_per_atom": 2.3, "centre_eV": -3.45, "lower_mark_eV": -8.5, "upper_mark_eV": -1.0}, "Si 3p": {"electrons_per_atom": 2.8, "centre_eV": -3.23, "lower_mark_eV": -7.3, "upper_mark_eV": -1.2}}, "states_at_the_fermi_level_per_eV_per_atom": 0.25, "mean_states_per_eV_per_atom_in_ranges_from_the_fermi_level": {"−1.5 to 0 eV": 0.4, "−0.3 to 0 eV": 0.28, "0 to 0.3 eV": 0.25, "0 to 1.5 eV": 0.33}, "shares_at_the_fermi_level_percent": {"Y 4d": 56, "Si 3p": 25, "Ga 4p": 8, "the rest": 10}, "states_at_the_fermi_level_per_eV_per_atom_of_its_element": {"Y 4d": 0.38, "Ga 4s": 0.007, "Ga 4p": 0.11, "Si 3p": 0.14}}, "ground_state": {"method": "r²SCAN", "program": "our DFT code", "energy_above_hull_meV_per_atom": 39, "magnetic_order": "none"}, "notes_on_the_results": {"notes": ["Within 1.5 eV of the Fermi level the density of states, per eV and atom and averaged over about 0.1 eV, is highest (0.56) at the upper end of that range. Within 1.5 eV of the Fermi level it is lowest (0.23) at +0.35 eV."]}, "run_times": {"this_property": ["Our DFT code, r²SCAN single point with density of states (11 atoms, 270 k-points, 1,440-point k-mesh for the density of states): 36 s on 16 vCPUs (AMD EPYC)."]}}